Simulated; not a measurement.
{"formula": "FrP7", "space_group": "Pbcm", "property": "Bader charges", "method": {"name": "r²SCAN+rVV10, with Bader's analysis of the density", "program": "our DFT code", "known_error": "In our tests on over 100 crystals, our DFT code's and VASP's mean charges of an element differed by 0.01 e in the median, and by about 0.3 e at most, in perchlorates, where our DFT code's match a calculation with all the electrons."}, "notes": ["Sites are numbered by element in the order of the structure's list, and are given only where an element's atoms differ by 0.05 e or more.", "A Bader charge is not an oxidation state: in a salt it's usually smaller, and in an alloy it also counts how the atoms share the space.", "Our own script averages the atoms' charges, and gives any maximum of the density on a bond between two like atoms of a non-metal or metalloid to those atoms.", "The values leave out spin–orbit coupling.", "The remaining notes are on the crystal's structure and ground state.", "Nearly all the compounds of Fr from which the hull is built are copies of like elements' compounds, so a missing competing phase is likelier than usual.", "The gap in r²SCAN+rVV10 is typically 20 to 30% too narrow, by our tests."], "values": {"mean_charges_e": {"Fr": 0.82, "P": -0.12}, "charges_of_unlike_sites_e": {"P1": -0.14, "P2": -0.27, "P3": -0.07, "P4": -0.1, "P5": -0.07}, "mean_basin_volumes_Å3": {"Fr": 42.1, "P": 24.6}}, "structure": {"cell": {"a": 9.219, "b": 9.584, "c": 9.712}, "sites": [["Fr", "4c", 0.2148, 0.25, 0], ["P", "4d", 0.0866, 0.6857, 0.25], ["P", "4d", 0.2534, 0.5313, 0.25], ["P", "4d", 0.4399, 0.6647, 0.25], ["P", "8e", 0.1653, 0.6263, 0.6348], ["P", "8e", 0.3941, 0.6774, 0.5895]], "relaxed_in": "r²SCAN+rVV10", "starting_structure": "a guess, made by putting other elements into another crystal's structure, with its cell estimated from like compounds, by learned potentials and a fit to DFT's volumes"}, "ground_state": {"method": "r²SCAN+rVV10", "program": "our DFT code", "energy_above_hull_meV_per_atom": 0, "magnetic_order": "none"}, "run_times": {"this_property": ["Our DFT code, r²SCAN+rVV10 single point with Bader charges (32 atoms, 54 k-points): 34 s on 16 vCPUs (Intel Xeon)."]}}